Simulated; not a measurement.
{"formula": "YGaTe3", "space_group": "Ama2", "property": "phonon spectrum", "method": {"name": "harmonic phonons by finite displacements in r²SCAN+rVV10", "program": "Our DFT code for the forces and phonopy 4.13 for the interpolation, with our own scripts for the force constants and sums", "known_error": "In our tests of r²SCAN, 11 of 136 crystals with a measured structure had an imaginary mode, and in 7 crystals whose lowest mode was at 20i to 73i cm⁻¹, VASP's lay within 9 cm⁻¹ of it."}, "notes": ["The force constants are from frozen waves at 8 distinct wavevectors, on a superlattice that is at least 14 Å across.", "The LO–TO splitting is from Born charges and ε∞ found by perturbation theory in our DFT code with r²SCAN.", "The optical frequencies at Γ are without the shift of the longitudinal modes.", "The zone's boundary is listed only where a wave doubles the cell.", "The dispersion's lines are in the reciprocal axes of the conventional cell, and run from Γ up to the wave that doubles the primitive cell. A point with * is interpolated, which is least sure for the lowest branches, and can make a real mode imaginary. At ζ = 0 the longitudinal modes have their shift for that direction.", "A negative frequency is an imaginary one.", "Wavevectors q are in the reciprocal axes of the conventional cell. After ≡ comes the shortest equivalent one.", "The values leave out spin–orbit coupling.", "The remaining notes are on the crystal's structure and ground state.", "Without spin–orbit coupling, a narrow gap in r²SCAN+rVV10 of a compound of Sb, Te, Hg or Tl can be too wide as well as too narrow.", "With spin–orbit coupling a gap in r²SCAN+rVV10 is usually too narrow, so it needn't be nearer the real one than the gap without."], "caution": "Some of these results are doubtful; see the notes after them.", "values": {"has_imaginary_modes": true, "most_imaginary_frequency_cm-1": -10, "most_imaginary_at": "q = (0, 0, 1) ≡ (0, 1, 0)", "highest_frequency_cm-1": 234, "optical_frequencies_at_gamma_cm-1": [24, 32, 45, 49, 50, 52, 55, 71, 78, 85, 87, 105, 119, 122, 132, 138, 139, 154, 160, 167, 170, 174, 175, 202, 208, 220, 223], "highest_longitudinal_frequency_at_gamma_cm-1": 234, "frequencies_at_zone_boundary_cm-1": {"q = (0, 0, 1) ≡ (0, 1, 0)": [-10, 18, 18, 20, 34, 40, 45, 50, 53, 58, 73, 75, 85, 87, 104, 118, 123, 134, 138, 139, 156, 160, 167, 170, 173, 175, 208, 217, 219, 226], "q = (0, 1/2, 1/2)": [28, 28, 28, 31, 40, 44, 44, 51, 52, 56, 84, 85, 87, 87, 101, 102, 132, 133, 139, 139, 158, 160, 166, 169, 176, 179, 204, 204, 228, 233], "q = (1/2, 1/2, 1/2)": [35, 36, 48, 48, 53, 55, 63, 63, 74, 76, 87, 88, 103, 103, 117, 118, 126, 127, 145, 145, 155, 155, 167, 167, 177, 177, 193, 194, 220, 220], "q = (1/2, 0, 0)": [42, 42, 50, 50, 57, 57, 66, 66, 78, 78, 85, 85, 102, 102, 113, 113, 134, 134, 147, 147, 154, 154, 162, 162, 188, 188, 192, 192, 213, 213], "q = (1/2, 0, 1) ≡ (1/2, 1, 0)": [42, 42, 48, 48, 57, 57, 67, 67, 80, 80, 83, 83, 104, 104, 114, 114, 132, 132, 147, 147, 154, 154, 162, 162, 187, 187, 192, 192, 213, 213]}, "dispersion_cm-1": {"(ζ, 0, 0)": {"ζ = 0": [0, 0, 0, 24, 32, 45, 49, 50, 52, 55, 71, 78, 85, 87, 105, 119, 122, 132, 139, 152, 154, 160, 170, 174, 175, 194, 202, 208, 220, 223], "ζ = 1/4*": [29, 35, 39, 43, 50, 50, 56, 62, 69, 73, 83, 84, 95, 96, 107, 118, 121, 129, 146, 154, 156, 156, 167, 168, 178, 191, 193, 197, 215, 216], "ζ = 1/2": [42, 42, 50, 50, 57, 57, 66, 66, 78, 78, 85, 85, 102, 102, 113, 113, 134, 134, 147, 147, 154, 154, 162, 162, 188, 188, 192, 192, 213, 213]}, "(0, ζ, 0)": {"ζ = 0": [0, 0, 0, 24, 32, 45, 49, 50, 52, 55, 72, 78, 85, 87, 105, 119, 122, 132, 138, 139, 155, 160, 167, 170, 174, 175, 208, 216, 220, 224], "ζ = 1/2*": [-7, 10, 13, 23, 33, 43, 46, 51, 52, 56, 73, 77, 85, 87, 105, 118, 123, 133, 138, 139, 156, 160, 167, 170, 174, 175, 208, 217, 219, 225], "ζ = 1": [-10, 18, 18, 20, 34, 40, 45, 50, 53, 58, 73, 75, 85, 87, 104, 118, 123, 134, 138, 139, 156, 160, 167, 170, 173, 175, 208, 217, 219, 226]}, "(0, 0, ζ)": {"ζ = 0": [0, 0, 0, 24, 32, 45, 49, 50, 52, 55, 71, 78, 85, 87, 106, 122, 123, 132, 138, 139, 154, 166, 167, 170, 175, 189, 202, 210, 223, 234], "ζ = 1/2*": [27, 28, 28, 31, 39, 44, 45, 51, 52, 56, 83, 86, 87, 87, 101, 103, 132, 133, 139, 139, 159, 159, 165, 169, 176, 179, 203, 204, 228, 233], "ζ = 1": [-10, 18, 18, 20, 34, 40, 45, 50, 53, 58, 73, 75, 85, 87, 104, 118, 123, 134, 138, 139, 156, 160, 167, 170, 173, 175, 208, 217, 219, 226]}}, "density_of_states": {"bin_width_cm-1": 20, "percent_of_modes": [1, 9, 16, 9, 10, 9, 7, 12, 11, 8, 6, 3], "percent_imaginary": "<0.1"}, "mean_frequency_cm-1": null, "zero_point_energy_meV_per_atom": null, "vibrational_entropy_J_per_K_mol_atoms": null, "isochoric_heat_capacity_J_per_K_mol_atoms": null}, "structure": {"cell": {"a": 4.266, "b": 23.641, "c": 7.068}, "sites": [["Y", "4b", 0.25, 0.168, 0], ["Ga", "4b", 0.25, 0.3784, 0.0747], ["Te", "4b", 0.25, 0.0687, 0.7189], ["Te", "4b", 0.25, 0.2769, 0.2401], ["Te", "4b", 0.25, 0.3959, 0.7139]], "relaxed_in": "r²SCAN+rVV10", "starting_structure": "a guess, made by putting other elements into a known structure and scaling its cell"}, "ground_state": {"method": "r²SCAN+rVV10", "program": "our DFT code", "energy_above_hull_meV_per_atom": 55, "magnetic_order": "none"}, "notes_on_the_results": {"notes": ["There are imaginary modes at 1 of the 8 wavevectors that were calculated. The lowest calculated mode is 10i cm⁻¹ at the zone-boundary point q = (0, 0, 1) ≡ (0, 1, 0). It has 71% of its kinetic energy on Te, 17% on Y and 13% on Ga, and moves the atoms mostly along c. So the crystal would probably distort at 0 K, unless zero-point motion prevents it. Heat can make such a structure stable, which harmonic phonons can't show.", "The sums over the modes don't count as values, since they need every mode to be real. With every imaginary mode taken as a real one of the same size, the sums over the zone give a mean frequency of 115 cm⁻¹, a zero-point energy of 21.4 meV per atom, and at 298 K an entropy of 44.1 and a heat capacity of 24.2 J/(K·mol of atoms)."]}, "run_times": {"this_property": ["Our DFT code, r²SCAN+rVV10 single point (10 atoms, 144 k-points): 59 s on 4 vCPUs (Intel Xeon).", "Our DFT code, r²SCAN+rVV10 single point, 111 runs: from 11 s (10 atoms, 144 k-points) to 2.4 min (40 atoms, 36 k-points) on 16 vCPUs, summing to 1.9 h.", "Our DFT code, r²SCAN DFPT permittivity and Born charges with their ground state (10 atoms, 112 k-points, further k-points of its own for the field's response): 2.0 min on 16 vCPUs (Intel Xeon).", "phonopy, phonon spectrum and thermal properties from given force constants (10 atoms): 2 s on 4 vCPUs (Intel Xeon).", "phonopy, phonon density of states from given force constants (10 atoms): 1 s on 4 vCPUs (Intel Xeon).", "phonopy, phonon dispersion from given force constants (10 atoms): 1 s on 4 vCPUs (Intel Xeon).", "Together these used 32 vCPU-hours."]}}